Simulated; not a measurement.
{"formula": "GeAs2O7", "space_group": "P-1", "property": "effective masses", "method": {"name": "r²SCAN without spin–orbit coupling or phonons, as the bare bands' conductivity masses, averaged over each edge's carriers at 300 K", "program": "The DFT code and BoltzTraP2 26.3.1", "known_error": "We have no test on bands as narrow as its holes', whose masses depend strongly on the functional, and whose real carriers often hop as small polarons, while in our tests the electrons' masses of 12 semiconductors were 8% off HSE06's."}, "notes": ["A carrier's mass is the harmonic mean over directions.", "The distance to the next band is the least at one k-point, among the states within 0.1 eV of the edge.", "Coordinates of k are in the reciprocal axes of the conventional cell.", "The remaining notes are on the crystal's structure and ground state.", "The gap in r²SCAN is typically 20 to 30% too narrow, by our tests."], "structure": {"cell": {"a": 4.831, "b": 7.012, "c": 7.926, "alpha": 90.84, "beta": 92.68, "gamma": 104.26}, "sites": [["Ge", "1a", 0, 0, 0], ["Ge", "1h", 0.5, 0.5, 0.5], ["As", "2i", 0.0267, 0.6346, 0.2589], ["As", "2i", 0.3987, 0.7642, 0.8084], ["O", "2i", 0.1426, 0.8384, 0.1498], ["O", "2i", 0.1501, 0.3387, 0.5699], ["O", "2i", 0.1949, 0.5398, 0.8786], ["O", "2i", 0.2091, 0.9326, 0.822], ["O", "2i", 0.311, 0.2088, 0.0619], ["O", "2i", 0.3205, 0.5535, 0.2997], ["O", "2i", 0.4425, 0.7309, 0.6022]], "relaxed_in": "r²SCAN", "starting_structure": "a guess, made by putting other elements into another crystal's structure, and relaxing or resizing it with learned potentials"}, "values": {"electron_mass_mₑ": 0.46, "electron_masses_by_direction_mₑ": {"at 13° from [1−1−1]": 0.43, "at 21° from the normal to the bc plane": 0.45, "at 11° from [11−1]": 0.49}, "electron_density_of_states_mass_mₑ": 0.45, "effective_density_of_conduction_states_at_300_K_per_cm3": 7.6e+18, "conduction_bottom_at": "Γ", "distance_to_the_next_conduction_band_eV": 1.98, "hole_mass_mₑ": 5.8, "hole_masses_by_direction_mₑ": {"at 6° from a": 3.0, "at 9° from [111]": 7.7, "at 10° from [01−1]": 20}, "hole_density_of_states_mass_mₑ": 6.5, "effective_density_of_valence_states_at_300_K_per_cm3": 4.2e+20, "valence_top_at": "zone-boundary point k = (0, 0.5, −0.5)", "distance_to_the_next_valence_band_eV": 0.01}, "ground_state": {"method": "r²SCAN", "program": "dft", "energy_above_hull_meV_per_atom": 0, "magnetic_order": "none"}, "run_times": {"this_property": ["r²SCAN single point with band energies, 5 runs (20 atoms, 40 k-points): from 10 s (bands at 270 k-points) to 21 s (bands at 320 k-points) on 16 vCPUs (AMD EPYC), summing to 76 s.", "BoltzTraP2, band interpolation and Boltzmann transport (20 atoms, 4 bands, 628 irreducible k-points): 7 s on 4 vCPUs (Intel Xeon).", "Together these used 21 vCPU-minutes."]}}